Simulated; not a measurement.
{"formula": "TlSi3BO8", "space_group": "P-1", "property": "orbital make-up of the electronic states", "method": {"name": "r²SCAN, with Löwdin's projections of the states", "program": "our DFT code", "known_error": "In our tests on 61 crystals, our DFT code and VASP agreed within 0.05 eV on a centre and 1 point on a share nine times in ten, but another choice of orbitals often changes a share by 10 to 60% of itself, and typically moves a centre by 0.1 eV, or by 0.3 for an early metal's d and 0.7 for a metal's p."}, "notes": ["Our DFT code projects the states on free atoms' orbitals, made orthogonal by Löwdin's method, and our own script averages over energy, so counts and shares are approximate.", "A shell's centre is the mean energy of the middle 80% of its filled states, over all its element's atoms, and its marks are the means around their 10% and 90% points. Its count includes its share of the bonds, so a formally empty shell has one too.", "What a shell has below the lowest energy that is counted, as in the 2s bands of N, O and F, is left out, so its count can be short.", "Energies are from the valence-band top, and states are counted down to −12 eV, or −17 for Tl 6s. A shell may have gaps between its marks, so its centre is a mean and needn't be a level. Weight in a distant band can pull a mark far out, and the centre too.", "The shares of the highest filled and the lowest empty state are means over any states that are degenerate with them. Those within 0.3 eV can differ, since a flatter band nearby can outweigh that state.", "The rest of the states lies in shells that aren't named, such as most elements' outer s, or in no orbital, as between the atoms.", "These states are calculated without spin–orbit coupling, which would split Tl 6p.", "The remaining notes are on the crystal's structure and ground state.", "The gap in r²SCAN is typically 20 to 30% too narrow, by our tests.", "With spin–orbit coupling a gap in r²SCAN is usually too narrow, so it needn't be nearer the real one than the gap without."], "values": {"filled_shells": {"Tl 6s": {"electrons_per_atom": 1.9, "centre_eV": -2.04, "lower_mark_eV": -4.4, "upper_mark_eV": -0.3}, "Tl 6p": {"electrons_per_atom": 0.4, "centre_eV": -2.6, "lower_mark_eV": -4.5, "upper_mark_eV": -0.8}, "Si 3p": {"electrons_per_atom": 0.9, "centre_eV": -5.22, "lower_mark_eV": -7.6, "upper_mark_eV": -2.2}, "B 2p": {"electrons_per_atom": 1.1, "centre_eV": -5.65, "lower_mark_eV": -7.5, "upper_mark_eV": -3.6}, "O 2p": {"electrons_per_atom": 5.1, "centre_eV": -3.24, "lower_mark_eV": -7.3, "upper_mark_eV": -0.7}}, "shares_within_0.3_eV_of_the_valence_band_top_percent": {"O 2p": 86, "Tl 6s": 11, "Si 3p": 1, "the rest": 1}, "shares_within_0.3_eV_of_the_conduction_band_bottom_percent": {"Tl 6p": 82, "O 2p": 7, "Tl 6s": 2, "Si 3p": 2, "B 2p": 1, "the rest": 7}, "shares_of_the_highest_filled_state_percent": {"O 2p": 90, "Tl 6s": 9, "the rest": 1}, "shares_of_the_lowest_empty_state_percent": {"Tl 6p": 83, "O 2p": 7, "Si 3p": 2, "Tl 6s": 1, "B 2p": 1, "the rest": 7}}, "structure": {"cell": {"a": 6.912, "b": 7.548, "c": 7.694, "alpha": 109.59, "beta": 104.15, "gamma": 107.52}, "sites": [["Tl", "2i", 0.1741, 0.2872, 0.2931], ["Si", "2i", 0.2043, 0.8067, 0.2052], ["Si", "2i", 0.3202, 0.8521, 0.6216], ["Si", "2i", 0.3433, 0.5977, 0.8641], ["B", "2i", 0.2248, 0.1978, 0.8275], ["O", "2i", 0.0134, 0.1561, 0.8582], ["O", "2i", 0.2135, 0.6419, 0.0127], ["O", "2i", 0.2025, 0.0006, 0.6829], ["O", "2i", 0.2288, 0.7283, 0.3786], ["O", "2i", 0.2713, 0.3523, 0.7518], ["O", "2i", 0.2604, 0.669, 0.6915], ["O", "2i", 0.3956, 0.2669, 0.0229], ["O", "2i", 0.4134, 0.0289, 0.2921]], "relaxed_in": "r²SCAN", "starting_structure": "a guess, made by putting other elements into another crystal's structure, and relaxing or resizing it with learned potentials"}, "ground_state": {"method": "r²SCAN", "program": "our DFT code", "energy_above_hull_meV_per_atom": 5, "magnetic_order": "none"}, "run_times": {"this_property": ["Our DFT code, r²SCAN single point with density of states (26 atoms, 4×4×4 k-mesh, 9×9×9 k-mesh for the density of states): 1.9 min on 16 vCPUs (Intel Xeon)."]}}